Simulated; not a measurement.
{"material": "R3m GeTe(11-20) on P2/c ScTaO₄(110)", "family": "junctions of semiconductors and insulators", "design": {"substrate": "ScTaO4", "film": "GeTe", "fit": 1}, "method": "One abrupt interface between two stoichiometric slabs in vacuum, at 0 K, with the film strained to the substrate. Indices are on the axes of each space group's standard setting. Each crystal was relaxed beforehand in r²SCAN+rVV10 in VASP. The learned potential PET-MAD ranked its faces and endings, and with D3 chose the arrangement, and but for magnetic metals and some other magnets set the film's thinning and inner displacements and each slab's far face, which DFT holds as they are. r²SCAN+rVV10 in our DFT code (PAW, 480 eV, dipole correction) relaxed up to 6 Å on each side of the interface, and the same atoms of each slab alone, for up to three pairs of endings. The values are those of the pair with the highest work of separation less the cost of its two cuts, which is the potential's less what the bare slabs gain in DFT. Band edges are those of the unstrained bulk crystals in HSE06, plus any spin–orbit shift, lined up by the atoms' potentials in each slab's middle, and followed to the interface along any field there. The spin–orbit shifts of GeTe are HSE06's own, on that build. They're how far the whole zone's edges move, against the mean potential, when the coupling is turned on. The spin–orbit shifts of ScTaO₄ are from r²SCAN in VASP.", "check_against_measurements": {"summary": "The valence offsets were compared with published measurements on 103 pairs, whatever face was measured, and the conduction offsets on 40, many of them derived from measured gaps. They were 0.91 and 0.93 eV off (root mean square). Half of the valence offsets were within 0.38 eV, but 19 missed by over 1 eV, and the worst by 3.9 eV. Sorted afterwards, those with a face that is said to be made neutral by a partly filled plane, or with a warning of a field, did no better than predicting no change, and those with a gap of over 6 eV were about 1.2 eV off. The work and the dipole are unchecked. About a fifth of the library was added after this comparison: most of its magnets, ordered alloys and semimetals, every crystal of over 24 atoms, and those with Pr, Nd or a noble gas.", "properties": {"valence offset": {"bar": "missed, with a mean error in a change of 0.92 eV, against a bar of 0.35 and 1.76 for predicting no change", "least_change_taken_as_resolved": "0.95 eV"}, "conduction offset": {"bar": "missed, with a mean error in a change of 0.70 eV, against a bar of 0.35 and 1.42 for predicting no change", "least_change_taken_as_resolved": "0.95 eV"}}}, "known_limit": "Our DFT code often warns that a k-mesh, which is shifted off Γ, lacks the crystal's symmetry. For 107 bulk crystals with that warning, the HSE06 gaps were within 0.1 eV of VASP's. Its effect on the slabs is untested.", "warnings": ["Nothing tests how far the two crystals would react in time, or whether this interface could be grown. Other faces, endings or oxygen contents can give very different values."], "caution": "Some of these results are doubtful; see the notes after them.", "substrate": {"formula": "ScTaO4", "space_group": "P2/c", "lattice_lengths_A": [4.803, 5.675, 5.108], "face": "(110)", "cells_in_the_ending": 1, "outer_planes_before_relaxing": "ScTaO₂, O₂ at 0.8 Å, O₂ at 2.0 Å, ScTaO₂ at 2.7 Å", "on_the_relaxed_bare_face": "each element's outermost atom lies at a depth of 0.0 Å for O, 0.6 Å for Sc and 0.7 Å for Ta", "hse06_gap_eV": 5.79, "r2scan_rvv10_gap_without_spin_orbit_coupling_eV": 4.66, "spin_orbit_coupling_included": true, "bare_ionisation_energy_eV": 8.08, "bare_electron_affinity_eV": 2.29}, "film": {"formula": "GeTe", "space_group": "R3m", "lattice_lengths_A": [4.177, 4.177, 10.751], "face": "(11-20)", "cells_in_the_ending": 1, "outer_planes_before_relaxing": "GeTe, GeTe at 2.1 Å", "on_the_relaxed_bare_face": "each element's outermost atom lies at a depth of 0.0 Å for Te and 0.2 Å for Ge", "note": "The lattice lengths are the unstrained crystal's, and the bare levels the strained film's.", "hse06_gap_eV": 0.6, "r2scan_rvv10_gap_without_spin_orbit_coupling_eV": 0.55, "spin_orbit_coupling_included": true, "bare_ionisation_energy_eV": 4.64, "bare_electron_affinity_eV": 4.04}, "fit": "3 cells of GeTe(11-20) on 2 of ScTaO₄(110), with [1-102] along [1-10], in 76.0 Å² and 186 atoms; the film is strained by −0.3% and −2.1% in the plane and +0.7% along its normal", "values": {"valence_offset_eV": 4.15, "conduction_offset_eV": -1.04, "work_of_separation_J_per_m2": 0.48, "shortest_distance_across_A": 1.87, "interface_dipole_eV": 0.71, "alignment": "straddling (type I), with the lower conduction edge in GeTe and the higher valence edge in GeTe"}, "standard_errors": {}, "definitions": {"valence_offset_eV": "The film's valence edge less the substrate's.", "conduction_offset_eV": "The film's conduction edge less the substrate's.", "work_of_separation_J_per_m2": "The energy to part the interface into two relaxed slabs, with the film still strained.", "shortest_distance_across_A": "The shortest distance between an atom of the substrate and one of the film.", "interface_dipole_eV": "How far joining raises the film's levels against the substrate's, from where a common vacuum level puts them."}, "search": ["the learned potential PET-MAD, with D3's dispersion, relaxed 32 placings, and has a work of separation of 0.48 J/m² for this one", "ScTaO₄ ends, before relaxing and in one cell of its face, in ScTaO₂, O₂ at 0.8 Å, O₂ at 2.0 Å, ScTaO₂ at 2.7 Å", "GeTe ends, before relaxing and in one cell of its face, in GeTe, GeTe at 2.1 Å"], "other_endings": [], "bonding": "shortest distance across 1.87 Å (Ge–O, the film's atom first); contacts within 1.17 times their covalent radii and 0.7 Å of both atoms' shortest: Ge–O 2.6 per nm² at 1.87–2.06 Å, Te–Sc 1.3 per nm² at 2.95 Å, Ge–Sc 1.3 per nm² at 3.04 Å, Te–Ta 1.3 per nm² at 3.06 Å", "structure": {"cell_A": [[-0.122, 7.434, 0.0], [-10.217, 0.0, 0.0], [0.0, 0.0, 56.0]], "symbols": "O O Sc Ta O O O O Ta Sc O O O O Sc Ta O O O O Ta Sc O O O O Sc Ta O O O O Ta Sc O O O O Sc Ta O O O O Sc Ta O O O O Sc Ta O O O O Ta Sc O O O O Sc Ta O O O O Ta Sc O O O O Sc Ta O O O O Ta Sc O O O O Sc Ta O O O O Ta Sc O O O O Sc Ta O O O O Sc Ta O O O O Sc Ta O O O O Ta Sc O O Ge Te Ge Te Ge Te Ge Te Ge Te Ge Te Ge Te Ge Te Ge Te Ge Te Ge Te Ge Te Ge Te Ge Te Ge Te Ge Te Ge Te Ge Te Ge Te Ge Te Ge Te Ge Te Ge Te Ge Te Ge Te Ge Te Ge Te Ge Te Ge Te Ge Te Ge Te Ge Te Ge Te", "substrate_atoms": 120, "positions_from_the_learned_potential_A": [[-3.29, 4.35, 7.35], [-3.74, 0.9, 7.28], [-3.51, 6.35, 7.92], [-3.76, 2.64, 8.03], [-5.49, 3.02, 8.44], [-1.76, 6.92, 8.54], [-2.88, 2.36, 9.66], [-4.5, 6.03, 9.67], [-1.08, 6.92, 10.26], [-1.08, 3.19, 10.31], [-0.23, 1.21, 10.51], [-1.99, 5.03, 10.54], [-2.73, 7.32, 11.31], [-4.44, 3.72, 11.36], [-3.61, 1.68, 11.58], [-3.64, 5.41, 11.58], [-0.16, 6.38, 12.11], [-1.89, 2.67, 12.23], [-2.89, 5.33, 13.3], [-4.57, 1.63, 13.4], [-1.09, 2.62, 13.94], [-1.16, 6.33, 13.94], [-0.33, 4.33, 14.14], [-2.02, 0.71, 14.18], [-2.73, 2.98, 15.0], [-4.53, 6.79, 15.04], [-3.71, 4.8, 15.24], [-3.65, 1.08, 15.24], [-0.17, 2.07, 15.78], [-1.98, 5.8, 15.88], [-2.89, 1.0, 16.97], [-4.69, 4.73, 17.07], [-1.22, 5.72, 17.61], [-1.16, 2.0, 17.61], [-0.33, 0.0, 17.81], [-2.14, 3.81, 17.84], [-2.85, 6.08, 18.67], [-4.53, 2.46, 18.7], [-3.71, 0.46, 18.91], [-3.77, 4.18, 18.91], [-0.29, 5.17, 19.44], [-1.98, 1.47, 19.54], [-2.99, 4.1, 20.63], [-4.71, 0.4, 20.75], [-1.28, 5.11, 21.24], [-1.22, 1.39, 21.26], [-0.41, 3.09, 21.52], [-2.25, 6.92, 21.54], [-2.86, 1.77, 22.3], [-4.64, 5.59, 22.37], [-3.86, 3.56, 22.54], [-3.88, 7.31, 22.6], [-0.33, 0.81, 23.22], [-2.1, 4.49, 23.12], [-3.18, 7.37, 24.32], [-4.69, 3.61, 24.39], [-1.06, 4.23, 24.63], [-1.35, 0.55, 24.99], [-1.05, 5.9, 25.42], [-1.68, 2.67, 25.41], [-8.39, 4.35, 7.35], [-8.85, 0.9, 7.28], [-8.62, 6.35, 7.92], [-8.87, 2.64, 8.03], [-0.38, 3.02, 8.44], [-6.87, 6.92, 8.54], [-7.98, 2.36, 9.66], [-9.61, 6.03, 9.67], [-6.19, 6.92, 10.26], [-6.19, 3.19, 10.31], [-5.34, 1.21, 10.51], [-7.1, 5.03, 10.54], [-7.84, 7.32, 11.31], [-9.55, 3.72, 11.36], [-8.72, 1.68, 11.58], [-8.75, 5.41, 11.58], [-5.27, 6.38, 12.11], [-7.0, 2.67, 12.23], [-7.99, 5.33, 13.3], [-9.68, 1.63, 13.4], [-6.2, 2.62, 13.94], [-6.26, 6.33, 13.94], [-5.44, 4.33, 14.14], [-7.13, 0.71, 14.18], [-7.83, 2.98, 15.0], [-9.64, 6.79, 15.04], [-8.82, 4.8, 15.24], [-8.76, 1.08, 15.24], [-5.28, 2.07, 15.78], [-7.09, 5.8, 15.88], [-7.99, 1.0, 16.97], [-9.8, 4.73, 17.07], [-6.32, 5.72, 17.61], [-6.26, 2.0, 17.61], [-5.44, 0.0, 17.81], [-7.25, 3.81, 17.84], [-7.96, 6.08, 18.67], [-9.64, 2.46, 18.7], [-8.82, 0.46, 18.91], [-8.88, 4.18, 18.91], [-5.4, 5.17, 19.44], [-7.09, 1.47, 19.54], [-8.08, 4.15, 20.63], [-9.82, 0.39, 20.78], [-6.34, 5.17, 21.25], [-6.33, 1.39, 21.26], [-5.59, 3.12, 21.47], [-7.4, 6.92, 21.54], [-7.97, 1.76, 22.33], [-9.83, 5.55, 22.49], [-8.83, 3.59, 22.47], [-9.02, 7.28, 22.64], [-5.41, 0.85, 23.13], [-7.15, 4.58, 23.22], [-8.26, 7.28, 24.32], [-9.49, 3.58, 24.45], [-6.28, 4.37, 24.86], [-6.37, 0.51, 24.86], [-5.79, 6.12, 25.26], [-7.08, 2.49, 25.28], [-3.04, 5.34, 48.45], [-4.84, 2.61, 48.72], [-3.08, 1.55, 46.83], [-1.43, 3.87, 46.62], [-3.15, 5.45, 44.35], [-4.84, 2.66, 44.43], [-3.18, 1.7, 42.37], [-1.47, 3.89, 42.37], [-3.24, 5.42, 40.26], [-4.85, 2.65, 40.27], [-3.18, 1.7, 38.16], [-1.47, 3.89, 38.17], [-3.24, 5.42, 36.06], [-4.85, 2.65, 36.07], [-3.18, 1.7, 33.96], [-1.47, 3.89, 33.96], [-3.09, 5.29, 31.87], [-4.9, 2.7, 31.97], [-3.14, 1.73, 29.75], [-1.51, 3.97, 29.68], [-2.98, 5.51, 27.83], [-4.75, 2.57, 27.7], [-6.36, 0.39, 48.45], [-8.28, 5.09, 48.72], [-6.53, 4.03, 46.83], [-4.88, 6.34, 46.62], [-6.47, 0.49, 44.35], [-8.28, 5.13, 44.43], [-6.62, 4.18, 42.37], [-4.91, 6.37, 42.37], [-6.56, 0.47, 40.26], [-8.3, 5.13, 40.27], [-6.62, 4.18, 38.16], [-4.91, 6.37, 38.17], [-6.56, 0.47, 36.06], [-8.3, 5.13, 36.07], [-6.62, 4.18, 33.96], [-4.91, 6.37, 33.96], [-6.53, 0.47, 31.91], [-8.26, 5.15, 31.9], [-6.58, 3.97, 29.36], [-4.94, 6.32, 29.64], [-6.38, 0.4, 27.94], [-8.16, 4.87, 27.24], [-9.81, 2.86, 48.45], [-1.39, 0.13, 48.72], [-9.98, 6.51, 46.83], [-8.2, 1.39, 46.62], [-9.92, 2.97, 44.35], [-1.39, 0.18, 44.43], [-10.07, 6.66, 42.37], [-8.24, 1.41, 42.37], [-10.01, 2.94, 40.26], [-1.41, 0.18, 40.27], [-10.07, 6.66, 38.16], [-8.24, 1.41, 38.17], [-10.01, 2.94, 36.06], [-1.41, 0.18, 36.07], [-10.07, 6.66, 33.96], [-8.24, 1.41, 33.96], [-9.94, 3.03, 31.9], [-1.36, 0.14, 31.87], [-10.04, 6.62, 29.78], [-8.16, 1.37, 29.76], [-8.81, 2.5, 26.03], [-1.42, 0.36, 27.95]], "relaxed_positions_A": [[-3.29, 4.35, 7.35], [-3.74, 0.9, 7.28], [-3.51, 6.35, 7.92], [-3.76, 2.64, 8.03], [-5.49, 3.02, 8.44], [-1.76, 6.92, 8.54], [-2.88, 2.36, 9.66], [-4.5, 6.03, 9.67], [-1.08, 6.92, 10.26], [-1.08, 3.19, 10.31], [-0.23, 1.21, 10.51], [-1.99, 5.03, 10.54], [-2.73, 7.32, 11.31], [-4.44, 3.72, 11.36], [-3.61, 1.68, 11.58], [-3.64, 5.41, 11.58], [-0.16, 6.38, 12.11], [-1.89, 2.67, 12.23], [-2.89, 5.33, 13.3], [-4.57, 1.63, 13.4], [-1.09, 2.62, 13.94], [-1.16, 6.33, 13.94], [-0.33, 4.33, 14.14], [-2.02, 0.71, 14.18], [-2.73, 2.98, 15.0], [-4.53, 6.79, 15.04], [-3.71, 4.8, 15.24], [-3.65, 1.08, 15.24], [-0.17, 2.07, 15.78], [-1.98, 5.8, 15.88], [-2.89, 1.0, 16.97], [-4.69, 4.73, 17.07], [-1.22, 5.72, 17.61], [-1.16, 2.0, 17.61], [-0.33, 0.0, 17.81], [-2.14, 3.81, 17.84], [-2.85, 6.08, 18.67], [-4.53, 2.46, 18.7], [-3.71, 0.46, 18.91], [-3.77, 4.18, 18.91], [-0.29, 5.17, 19.44], [-1.98, 1.47, 19.54], [-3.0, 4.1, 20.62], [-4.71, 0.39, 20.73], [-1.28, 5.1, 21.26], [-1.22, 1.37, 21.27], [-0.42, 3.07, 21.49], [-2.25, 6.9, 21.53], [-2.86, 1.76, 22.29], [-4.63, 5.57, 22.36], [-3.86, 3.55, 22.56], [-3.88, 7.3, 22.6], [-0.33, 0.79, 23.2], [-2.09, 4.45, 23.13], [-3.18, 7.35, 24.31], [-4.71, 3.56, 24.39], [-1.1, 4.22, 24.68], [-1.35, 0.53, 25.02], [-1.05, 5.92, 25.41], [-1.7, 2.65, 25.44], [-8.39, 4.35, 7.35], [-8.85, 0.9, 7.28], [-8.62, 6.35, 7.92], [-8.87, 2.64, 8.03], [-0.38, 3.02, 8.44], [-6.87, 6.92, 8.54], [-7.98, 2.36, 9.66], [-9.61, 6.03, 9.67], [-6.19, 6.92, 10.26], [-6.19, 3.19, 10.31], [-5.34, 1.21, 10.51], [-7.1, 5.03, 10.54], [-7.84, 7.32, 11.31], [-9.55, 3.72, 11.36], [-8.72, 1.68, 11.58], [-8.75, 5.41, 11.58], [-5.27, 6.38, 12.11], [-7.0, 2.67, 12.23], [-7.99, 5.33, 13.3], [-9.68, 1.63, 13.4], [-6.2, 2.62, 13.94], [-6.26, 6.33, 13.94], [-5.44, 4.33, 14.14], [-7.13, 0.71, 14.18], [-7.83, 2.98, 15.0], [-9.64, 6.79, 15.04], [-8.82, 4.8, 15.24], [-8.76, 1.08, 15.24], [-5.28, 2.07, 15.78], [-7.09, 5.8, 15.88], [-7.99, 1.0, 16.97], [-9.8, 4.73, 17.07], [-6.32, 5.72, 17.61], [-6.26, 2.0, 17.61], [-5.44, 0.0, 17.81], [-7.25, 3.81, 17.84], [-7.96, 6.08, 18.67], [-9.64, 2.46, 18.7], [-8.82, 0.46, 18.91], [-8.88, 4.18, 18.91], [-5.4, 5.17, 19.44], [-7.09, 1.47, 19.54], [-8.08, 4.14, 20.62], [-9.82, 0.38, 20.75], [-6.34, 5.15, 21.27], [-6.33, 1.37, 21.27], [-5.59, 3.09, 21.47], [-7.39, 6.9, 21.52], [-7.98, 1.75, 22.3], [-9.81, 5.54, 22.46], [-8.85, 3.58, 22.48], [-9.02, 7.28, 22.62], [-5.43, 0.81, 23.13], [-7.16, 4.56, 23.21], [-8.23, 7.26, 24.29], [-9.55, 3.56, 24.43], [-6.3, 4.32, 24.86], [-6.36, 0.48, 24.91], [-5.8, 6.07, 25.27], [-7.11, 2.45, 25.24], [-3.06, 5.37, 48.4], [-4.86, 2.64, 48.68], [-3.11, 1.58, 46.79], [-1.45, 3.89, 46.58], [-3.17, 5.47, 44.3], [-4.86, 2.68, 44.38], [-3.2, 1.73, 42.32], [-1.49, 3.92, 42.33], [-3.26, 5.45, 40.22], [-4.87, 2.68, 40.23], [-3.2, 1.73, 38.12], [-1.49, 3.92, 38.13], [-3.26, 5.45, 36.02], [-4.87, 2.68, 36.02], [-3.2, 1.73, 33.91], [-1.49, 3.92, 33.92], [-3.12, 5.34, 31.88], [-4.92, 2.72, 31.91], [-3.15, 1.74, 29.71], [-1.49, 3.96, 29.6], [-3.02, 5.48, 27.8], [-4.78, 2.52, 27.65], [-6.39, 0.41, 48.4], [-8.3, 5.12, 48.68], [-6.55, 4.06, 46.79], [-4.9, 6.37, 46.58], [-6.5, 0.52, 44.3], [-8.31, 5.16, 44.38], [-6.65, 4.21, 42.32], [-4.93, 6.4, 42.33], [-6.59, 0.49, 40.22], [-8.32, 5.16, 40.23], [-6.65, 4.21, 38.12], [-4.93, 6.4, 38.13], [-6.59, 0.49, 36.02], [-8.32, 5.16, 36.02], [-6.65, 4.21, 33.91], [-4.93, 6.4, 33.92], [-6.54, 0.5, 31.9], [-8.29, 5.11, 31.79], [-6.59, 3.95, 29.34], [-4.97, 6.31, 29.6], [-6.44, 0.4, 27.95], [-8.18, 4.82, 27.22], [-9.83, 2.89, 48.4], [-1.41, 0.16, 48.68], [-10.0, 6.54, 46.79], [-8.22, 1.41, 46.58], [-9.94, 2.99, 44.3], [-1.41, 0.2, 44.38], [-10.09, 6.69, 42.32], [-8.26, 1.44, 42.33], [-10.03, 2.97, 40.22], [-1.43, 0.2, 40.23], [-10.09, 6.69, 38.12], [-8.26, 1.44, 38.13], [-10.03, 2.97, 36.02], [-1.43, 0.2, 36.02], [-10.09, 6.69, 33.91], [-8.26, 1.44, 33.92], [-9.99, 3.03, 31.85], [-1.4, 0.17, 31.85], [-10.06, 6.6, 29.81], [-8.2, 1.38, 29.76], [-8.82, 2.46, 26.01], [-1.45, 0.31, 27.96]], "largest_force_eV_per_A": 0.022}, "notes_on_the_results": {"warnings": ["The joined cell has rearranged, moving an atom of Ge in GeTe by 2.1 Å, and another search could end elsewhere.", "The crystals have begun to react or mix, and the values include that. These atoms have lost at least half of their shortest bonds to their own crystal, and are bonded to the other: 1 Ge of GeTe (from Te to O).", "The comparison with measurements had no search of the whole zone, and took every spin–orbit shift from r²SCAN, so it doesn't test how the edges of GeTe are found here."]}, "run_times": ["structure search with the learned potential PET-MAD and D3 (186 atoms): 464 s on 16 vCPUs (AMD EPYC).", "r²SCAN+rVV10 potentials and edges of a bulk crystal in our DFT code, 2 runs (2 to 12 atoms): 5 to 11 s each on 16 vCPUs (AMD EPYC).", "HSE06 band edges of a bulk crystal in our DFT code, 2 runs (2 to 12 atoms): 11 s each on 16 vCPUs (AMD EPYC).", "r²SCAN+rVV10 relaxation of a slab in our DFT code, 3 runs (66 to 186 atoms): 58 to 685 s each on 16 vCPUs (AMD EPYC, Intel Xeon).", "r²SCAN+rVV10 single point of a slab in our DFT code, 3 runs (66 to 186 atoms): 53 to 303 s each on 16 vCPUs (AMD EPYC, Intel Xeon).", "HSE06 band edges of ScTaO₄, at listed points and over the zone, in our DFT code (12 atoms): 17 s on 16 vCPUs (AMD EPYC).", "HSE06 band edges of GeTe, at listed points and over the zone, in our DFT code (2 atoms): 11 s on 16 vCPUs (AMD EPYC).", "HSE06 band edges of GeTe over the zone, without and with spin–orbit coupling, each started from r²SCAN, in our DFT code (2 atoms): 110 s on 16 vCPUs (Intel Xeon)."]}